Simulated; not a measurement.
{"subject": "Diffusion of Al as an interstitial along the Σ5 (210)[001] symmetric tilt boundary of TiN (rock salt)", "series": ["Interstitials diffusing along the Σ5 (210)[001] symmetric tilt boundary of TiN (rock salt), in which the moving element changes", "Diffusion of Al as an interstitial along grain boundaries of TiN (rock salt), in which the boundary changes"], "method": "Plane-wave PAW r²SCAN, at a cutoff of 510 eV, with no spin–orbit coupling, zero-point energy, tunnelling or entropy. The periodic cell has 208 sites and one defect, 8.5 Å from its images. Its size is fixed, as are the atoms at its second boundary, 13.3 Å away. The perfect crystal's cell has 128 sites, and meshes that are about as dense. The perfect crystal's lowest form was also relaxed in r²SCAN in a cell of 432 sites. That changes its lowest energy by -0.17 eV in r²SCAN, and the segregation energies count from there. PBEsol and RPBE take r²SCAN's change. The perfect crystal's barriers are still the smaller cell's. A learned potential proposed the defect's forms and the hops between them, some of several atoms at once, within about 4.5 Å of the boundary. An optimiser of ours then relaxed on r²SCAN's forces the forms that might be lowest, and the forms and saddles of the lowest routes, aiming at 0.03 eV/Å, on 5 k-points and with a Gaussian smearing of 0.25 eV. Those runs had no spin. For some lesser hop it found only a path that stays under the route's top, and no saddle. Hops in which atoms pass from site to site in a ring round the cell were left out. Each relaxed hop was traced from end to end, in steps that move no atom by more than about 1 Å, so a short one may have no points but its ends and its top. No frequencies were calculated. Each energy is a single point on 28 k-points, with a search for lower electronic states, extrapolated from a smearing of 0.15 eV. There the program solves a few k-points and interpolates to the rest, and the search's trials take a coarser mesh. The other methods are such single points on r²SCAN's deciding structures, on 28 k-points, scaled to their own volume of TiN: PBEsol (480 eV, lengths × 0.9931) and RPBE (480 eV, lengths × 1.01). Lengths, charges and moments are r²SCAN's. A route is a chain of hops that carries Al on without end, at least partly along the named direction, and its migration barrier is its highest point over that defect's lowest form. Each migration barrier counts from the lowest state in its own cell, so where the boundary binds the mover it can have a higher one than the crystal and still carry more.", "known_errors": "In random cases without a gap, a second search, twice as hard and on another potential, changed the easiest direction's value by 0.03 eV on average (2% of the mean value), and by over 0.1 eV in 4 of 32, and the other direction's by 0.02 eV on average (1% of the mean value), and by over 0.1 eV in 3 of 32. In tests, mostly of metals' grain boundaries, a new search in a cell of about twice the area changed the easiest direction's value by 0.15 eV on average (8% of the mean value), and by over 0.1 eV in 7 of 12, and the other direction's by 0.13 eV on average (6% of the mean value), and by over 0.1 eV in 3 of 11. One ordered boundary or interface at 0 K isn't a real one, which is more disordered and has many routes. ", "lab_check": "Too few measurements could be compared to pass or fail our migration barriers in conducting compounds. The mean error of r²SCAN was 1.56 eV for 3 loosely measured activation energies of guests in films of TiN (205% of their size, with all of ours too high). Such measurements disagree widely, and a film may have open gaps between its grains.", "clean_boundary": {"method": "r²SCAN", "crystal": "rock salt", "sigma": 5, "disorientation_deg": 36.87, "energy_J_m2": 1.81, "excess_volume_A": 0.96, "work_of_separation_J_m2": 2.73, "roomiest_hole_radius_A": 2.38, "roomiest_hole_radius_in_the_bulk_A": 1.83, "repeat_in_coincidence_cells": 1, "found_by": "A search of 659 trials on interatomic potentials, ranked by the learned PET-MAD, varied the grains' slide, the boundary's number of atoms and its repeat, at the crystal's composition. r²SCAN relaxed the lowest candidates, and this is the lowest of those that ended soundly, or the simplest that ties with it."}, "doubts": ["Some of these results are doubtful; see the notes after them."], "in_the_perfect_crystal": [{"defect": "Al as an interstitial", "searched": {"PET-MAD": {"starts": 18, "forms": 1, "paths": 4}, "r²SCAN": {"forms": 1, "paths": 1, "further_tops_looked_at": 1}}, "forms": [{"form": "A", "Al": {"neighbours_A": {"N": [1.8, 1.8, 1.8, 1.8], "Ti": [2.27, 2.27, 2.27, 2.27]}, "next_atom_beyond_those_A": 3.55, "Voronoi_volume_A3": 6.8, "Bader_charge_e": 2.43}, "over_the_lowest_form_eV": {"r²SCAN": 0.0}}], "main_hops": [{"hop": 1, "between_forms": ["A", "A"], "atoms_that_move_A": [["Al", 2.11]], "Al_at_the_top": {"neighbours_A": {"N": [1.75, 1.75]}, "next_atom_beyond_those_A": 1.95, "Voronoi_volume_A3": 8.3, "Bader_charge_e": 2.39}, "top_over_its_two_ends_eV": {"r²SCAN": [1.9, 1.9]}, "top_over_the_lowest_form_eV": {"r²SCAN": 1.9}}], "lowest_route_in_any_direction": {"hops_in_a_repeat": 2, "repeat_A": 3.0, "highest_hop": 1, "migration_barrier_eV": {"r²SCAN": 1.9, "PBEsol": 1.89, "RPBE": 1.75}}}], "at_the_boundary": [{"defect": "Al as an interstitial", "searched": {"PET-MAD": {"starts": 57, "forms": 21, "paths": 496}, "r²SCAN": {"forms": 3, "paths": 4, "further_tops_looked_at": 7}}, "forms": [{"form": "A", "Al": {"height_A": 0.45, "neighbours_A": {"N": [1.86, 1.93]}, "next_atom_beyond_those_A": 2.59, "Voronoi_volume_A3": 14.6, "Bader_charge_e": 0.92}, "over_the_lowest_form_eV": {"r²SCAN": 0.0}}, {"form": "B", "Al": {"height_A": 1.07, "neighbours_A": {"N": [1.86, 1.96, 1.97, 2.08, 2.18]}, "next_atom_beyond_those_A": 2.55, "Voronoi_volume_A3": 9.8, "Bader_charge_e": 2.47}, "antisites": ["Al on Ti"], "atoms_between_sites": ["Ti"], "host_atoms_well_off_their_sites": 1, "over_the_lowest_form_eV": {"r²SCAN": 1.52}}, {"form": "C", "Al": {"height_A": 0.48, "neighbours_A": {"N": [1.86, 1.89]}, "next_atom_beyond_those_A": 2.6, "Voronoi_volume_A3": 13.7, "Bader_charge_e": 0.94}, "atoms_between_sites": ["Al", "Ti"], "host_atoms_well_off_their_sites": 1, "over_the_lowest_form_eV": {"r²SCAN": 2.75}}], "main_hops": [{"hop": 1, "between_forms": ["A", "A"], "atoms_that_move_A": [["Al", 2.3]], "Al_at_the_top": {"height_A": 0.0, "neighbours_A": {"N": [2.35, 2.35, 2.4, 2.41], "Ti": [2.54, 2.54, 2.58, 2.59]}, "next_atom_beyond_those_A": 2.99, "Voronoi_volume_A3": 14.2, "Bader_charge_e": 0.57}, "top_over_its_two_ends_eV": {"r²SCAN": [0.53, 0.53]}, "top_over_the_lowest_form_eV": {"r²SCAN": 0.53}}, {"hop": 2, "between_forms": ["B", "A"], "atoms_that_move_A": [["Al", 2.73], ["Ti", 2.35]], "Al_at_the_top": {"height_A": 0.29, "neighbours_A": {"N": [1.79, 2.1]}, "next_atom_beyond_those_A": 2.45, "Voronoi_volume_A3": 14.9, "Bader_charge_e": 1.14}, "top_over_its_two_ends_eV": {"r²SCAN": [1.21, 2.73]}, "top_over_the_lowest_form_eV": {"r²SCAN": 2.73}}, {"hop": 3, "between_forms": ["C", "B"], "atoms_that_move_A": [["Al", 2.93]], "Al_at_the_top": {"height_A": 0.27, "neighbours_A": {"N": [1.88, 2.02]}, "next_atom_beyond_those_A": 2.42, "Voronoi_volume_A3": 13.2, "Bader_charge_e": 1.06}, "top_over_its_two_ends_eV": {"r²SCAN": [1.23, 2.46]}, "top_over_the_lowest_form_eV": {"r²SCAN": 3.98}}], "lowest_route_along_[001]": {"hops_in_a_repeat": 2, "repeat_A": {"[001]": 4.23, "[1-20]": 0.0}, "highest_hop": 1, "migration_barrier_eV": {"r²SCAN": 0.53, "PBEsol": 0.42, "RPBE": 0.42}}, "lowest_route_along_[1-20]": {"hops_in_a_repeat": 3, "repeat_A": {"[001]": 2.12, "[1-20]": 4.73}, "highest_hop": 3, "migration_barrier_eV": {"r²SCAN": 3.98, "PBEsol": 4.03, "RPBE": 3.67}}}], "result": {"in the perfect crystal": {"migration_barrier_eV": {"r²SCAN": 1.9, "PBEsol": 1.89, "RPBE": 1.75}}, "along [001]": {"migration_barrier_eV": {"r²SCAN": 0.53, "PBEsol": 0.42, "RPBE": 0.42}}, "along [1-20]": {"migration_barrier_eV": {"r²SCAN": 3.98, "PBEsol": 4.03, "RPBE": 3.67}}, "segregation_energy_eV_negative_if_bound": {"r²SCAN": -7.35, "PBEsol": -7.57, "RPBE": -6.69}, "easiest_top_over_the_lowest_state_in_the_perfect_crystal_eV": {"r²SCAN": -6.82, "PBEsol": -7.15, "RPBE": -6.27}, "easiest_direction_less_the_perfect_crystal_eV": {"r²SCAN": -1.37, "PBEsol": -1.47, "RPBE": -1.33}, "agreement": "The methods agree on the sign. In r²SCAN, PBEsol and RPBE the migration barrier is lower along the boundary. They span 0.14 eV, or 10% of the largest.", "with_the_segregation_energy_counted": {"about": "That difference plus the segregation energy is the change in the activation energy of the flux that this defect carries, while it's dilute and in equilibrium with the perfect crystal. A strongly bound one soon fills its sites, and then gains less. Another defect may carry more.", "easiest_direction_less_the_perfect_crystal_eV": {"r²SCAN": -8.72, "PBEsol": -9.03, "RPBE": -8.02}, "agreement": "The methods agree on the sign. In r²SCAN, PBEsol and RPBE that flux has a lower activation energy along the boundary. They span 1.01 eV, or 11% of the largest."}, "log10_rates": {"about": "The common logarithm of (kT/h) exp(−E/kT), per second, with that migration barrier as E. The prefactor is assumed, and entropies and correlation are left out, so it may be off by a few powers of ten. It's for a defect that is already there.", "at_100_C": {"easiest direction": {"r²SCAN": 5.7, "PBEsol": 7.2, "RPBE": 7.2, "spread": 1.5}, "perfect crystal": {"r²SCAN": -12.8, "PBEsol": -12.6, "RPBE": -10.7, "spread": 2.1}}, "at_400_C": {"easiest direction": {"r²SCAN": 9.2, "PBEsol": 10.0, "RPBE": 10.0, "spread": 0.8}, "perfect crystal": {"r²SCAN": -1.1, "PBEsol": -1.0, "RPBE": 0.0, "spread": 1.1}}}}, "structures": {"of": "Al as an interstitial, at the boundary, relaxed in r²SCAN", "cell_A": [[8.4644, 0.0, 0.0], [0.0, 9.4634, 0.0], [0.0, 0.0, 26.5286]], "boundary_at_z_A": 13.26, "symbols": "N Ti N N Ti N N Ti N N Ti N N Ti N N Ti N N Ti N N Ti N Ti Ti N N Ti N Ti Ti N N Ti N Ti Ti N Ti N N Ti Ti N Ti N N Ti N Ti Ti N N Ti N Ti Ti N N Ti N Ti Ti N Ti N N Ti Ti Ti Ti N N Ti N Ti Ti N N Ti N Ti Ti N Ti N N Ti Ti N Ti N N Ti N Ti Ti N N Ti N Ti Ti N N Ti N Ti Ti N Ti N N Ti Ti Ti Ti N N Ti N Ti Ti N N Ti N Ti Ti N Ti N N Ti Ti N Ti N N Ti N Ti Ti N N Ti N Ti Ti N N Ti N Ti Ti N Ti N N Ti Ti Ti Ti N N Ti N Ti Ti N N Ti N Ti Ti N Ti N N Ti Ti N Ti N N Ti N Ti Ti N N Ti N Ti Ti N N Ti N Ti Ti N Ti N N Ti Ti Al", "lowest_form_A": [[0.0, 4.19, 0.98], [2.12, 4.11, 1.01], [2.12, 2.37, 1.88], [0.0, 2.37, 24.65], [0.0, 4.11, 25.52], [2.12, 4.19, 25.55], [4.23, 4.19, 0.98], [6.35, 4.11, 1.01], [6.35, 2.37, 1.88], [4.23, 2.37, 24.65], [4.23, 4.11, 25.52], [6.35, 4.19, 25.55], [2.12, 8.93, 0.98], [4.23, 8.84, 1.01], [4.23, 7.1, 1.88], [2.12, 7.1, 24.65], [2.12, 8.84, 25.52], [4.23, 8.93, 25.55], [6.35, 8.93, 0.98], [8.46, 8.84, 1.01], [8.46, 7.1, 1.88], [6.35, 7.1, 24.65], [6.35, 8.84, 25.52], [8.46, 8.93, 25.55], [0.0, 2.42, 2.04], [2.12, 0.56, 2.76], [-0.0, 0.47, 2.8], [-0.0, 3.31, 3.78], [2.12, 3.33, 3.81], [2.11, 1.41, 4.72], [-0.01, 1.37, 4.74], [0.0, 4.23, 5.65], [2.12, 4.25, 5.7], [0.0, 2.34, 6.61], [2.11, 2.35, 6.62], [2.11, 0.45, 7.53], [0.0, 0.46, 7.59], [0.0, 3.31, 8.48], [2.11, 3.28, 8.51], [2.11, 1.35, 9.43], [-0.01, 1.38, 9.46], [-0.0, 4.24, 10.4], [2.11, 4.16, 10.45], [0.04, 2.31, 11.22], [2.11, 2.34, 11.36], [2.11, 0.6, 12.26], [-0.0, 0.5, 12.28], [2.12, 0.59, 14.26], [-0.0, 0.68, 14.28], [0.01, 2.4, 15.22], [2.12, 2.35, 15.34], [0.02, 4.21, 16.07], [2.12, 4.3, 16.09], [2.12, 1.44, 17.07], [-0.02, 1.42, 17.11], [0.0, 3.34, 18.02], [2.12, 3.37, 18.03], [2.12, 0.51, 18.94], [0.0, 0.5, 19.0], [2.12, 2.39, 19.91], [0.0, 2.39, 19.92], [0.0, 4.28, 20.82], [2.12, 4.26, 20.88], [2.12, 1.4, 21.79], [-0.0, 1.44, 21.81], [0.0, 3.35, 22.72], [2.12, 3.34, 22.75], [2.12, 0.48, 23.73], [-0.0, 0.57, 23.76], [2.12, 2.42, 24.49], [4.23, 2.42, 2.04], [6.35, 0.56, 2.76], [4.23, 0.47, 2.8], [4.23, 3.31, 3.78], [6.35, 3.33, 3.81], [6.35, 1.41, 4.72], [4.24, 1.37, 4.74], [4.23, 4.23, 5.65], [6.35, 4.25, 5.7], [4.23, 2.34, 6.61], [6.35, 2.36, 6.62], [6.34, 0.44, 7.54], [4.23, 0.46, 7.58], [4.22, 3.3, 8.48], [6.34, 3.27, 8.48], [6.34, 1.35, 9.44], [4.23, 1.38, 9.46], [4.22, 4.24, 10.4], [6.35, 4.24, 10.29], [4.17, 2.32, 11.22], [6.35, 2.33, 11.24], [6.35, 0.56, 12.29], [4.23, 0.5, 12.28], [6.35, 0.49, 14.28], [4.23, 0.68, 14.28], [4.22, 2.4, 15.22], [6.35, 2.39, 15.28], [4.22, 4.21, 16.07], [6.35, 4.32, 16.12], [6.35, 1.43, 17.1], [4.25, 1.42, 17.11], [4.23, 3.34, 18.02], [6.35, 3.37, 18.01], [6.35, 0.5, 18.95], [4.23, 0.5, 19.0], [6.35, 2.39, 19.91], [4.23, 2.39, 19.92], [4.23, 4.28, 20.82], [6.35, 4.27, 20.88], [6.35, 1.4, 21.8], [4.23, 1.44, 21.81], [4.23, 3.35, 22.72], [6.35, 3.34, 22.75], [6.35, 0.48, 23.73], [4.23, 0.57, 23.76], [6.35, 2.42, 24.49], [2.12, 7.15, 2.04], [4.23, 5.29, 2.76], [2.12, 5.2, 2.8], [2.12, 8.05, 3.78], [4.23, 8.06, 3.81], [4.23, 6.14, 4.72], [2.12, 6.11, 4.74], [2.11, 8.96, 5.66], [4.23, 8.98, 5.7], [2.11, 7.08, 6.62], [4.23, 7.08, 6.61], [4.23, 5.18, 7.53], [2.11, 5.2, 7.58], [2.11, 8.04, 8.51], [4.23, 8.02, 8.52], [4.22, 6.1, 9.43], [2.11, 6.12, 9.46], [2.11, 8.96, 10.45], [4.23, 8.9, 10.51], [2.11, 7.02, 11.21], [4.23, 7.04, 11.36], [4.19, 5.28, 12.26], [2.11, 5.23, 12.29], [4.22, 5.35, 14.27], [2.11, 5.4, 14.3], [2.12, 7.14, 15.17], [4.24, 7.09, 15.33], [2.12, 8.95, 16.05], [4.23, 9.04, 16.09], [4.23, 6.18, 17.08], [2.12, 6.16, 17.11], [2.12, 8.07, 18.01], [4.23, 8.1, 18.04], [4.24, 5.25, 18.95], [2.12, 5.23, 19.0], [4.23, 7.12, 19.92], [2.12, 7.12, 19.92], [2.12, 9.01, 20.82], [4.23, 9.0, 20.88], [4.23, 6.13, 21.8], [2.12, 6.17, 21.81], [2.12, 8.09, 22.72], [4.23, 8.07, 22.75], [4.23, 5.21, 23.73], [2.12, 5.3, 23.76], [4.23, 7.15, 24.49], [6.35, 7.15, 2.03], [8.46, 5.29, 2.76], [6.35, 5.2, 2.8], [6.35, 8.05, 3.78], [8.46, 8.06, 3.81], [8.46, 6.14, 4.72], [6.35, 6.1, 4.73], [6.35, 8.97, 5.65], [8.46, 8.98, 5.7], [6.35, 7.08, 6.61], [8.46, 7.08, 6.61], [8.46, 5.18, 7.53], [6.35, 5.2, 7.57], [6.34, 8.03, 8.52], [8.46, 8.02, 8.53], [8.46, 6.1, 9.43], [6.34, 6.14, 9.45], [6.34, 8.95, 10.46], [8.46, 8.89, 10.5], [6.34, 7.0, 11.23], [8.46, 7.04, 11.36], [8.49, 5.29, 12.26], [6.35, 5.16, 12.26], [8.47, 5.35, 14.27], [6.35, 5.4, 14.36], [6.35, 7.15, 15.22], [8.45, 7.09, 15.34], [6.35, 8.99, 16.06], [8.47, 9.04, 16.09], [8.47, 6.18, 17.08], [6.35, 6.17, 17.13], [6.35, 8.07, 18.03], [8.47, 8.1, 18.04], [8.46, 5.25, 18.95], [6.35, 5.22, 19.0], [8.46, 7.12, 19.92], [6.35, 7.12, 19.93], [6.35, 9.01, 20.83], [8.46, 9.0, 20.88], [8.46, 6.13, 21.8], [6.35, 6.17, 21.82], [6.35, 8.08, 22.72], [8.46, 8.07, 22.75], [8.46, 5.21, 23.73], [6.35, 5.3, 23.76], [8.46, 7.15, 24.49], [-2.19, 3.32, 12.81]], "top_of_the_easiest_route_A": [[0.0, 4.19, 0.98], [2.12, 4.11, 1.01], [2.12, 2.37, 1.88], [0.0, 2.37, 24.65], [0.0, 4.11, 25.52], [2.12, 4.19, 25.55], [4.23, 4.19, 0.98], [6.35, 4.11, 1.01], [6.35, 2.37, 1.88], [4.23, 2.37, 24.65], [4.23, 4.11, 25.52], [6.35, 4.19, 25.55], [2.12, 8.93, 0.98], [4.23, 8.84, 1.01], [4.23, 7.1, 1.88], [2.12, 7.1, 24.65], [2.12, 8.84, 25.52], [4.23, 8.93, 25.55], [6.35, 8.93, 0.98], [8.46, 8.84, 1.01], [8.46, 7.1, 1.88], [6.35, 7.1, 24.65], [6.35, 8.84, 25.52], [8.46, 8.93, 25.55], [0.0, 2.42, 2.04], [2.12, 0.56, 2.76], [0.0, 0.47, 2.8], [0.01, 3.32, 3.78], [2.12, 3.34, 3.81], [2.13, 1.42, 4.72], [0.01, 1.39, 4.74], [0.02, 4.25, 5.65], [2.13, 4.26, 5.71], [0.02, 2.36, 6.61], [2.14, 2.37, 6.61], [2.14, 0.47, 7.53], [0.02, 0.48, 7.58], [0.03, 3.33, 8.49], [2.15, 3.31, 8.51], [2.13, 1.38, 9.42], [0.03, 1.39, 9.43], [0.05, 4.28, 10.38], [2.16, 4.19, 10.45], [0.1, 2.36, 11.2], [2.16, 2.36, 11.35], [2.13, 0.62, 12.24], [0.03, 0.48, 12.26], [2.1, 0.56, 14.25], [-0.02, 0.66, 14.25], [-0.04, 2.39, 15.18], [2.1, 2.32, 15.33], [-0.02, 4.2, 16.09], [2.08, 4.27, 16.09], [2.08, 1.41, 17.06], [-0.05, 1.4, 17.08], [-0.03, 3.3, 18.02], [2.08, 3.34, 18.03], [2.09, 0.49, 18.93], [-0.02, 0.47, 18.99], [2.1, 2.37, 19.91], [-0.02, 2.37, 19.91], [-0.02, 4.26, 20.82], [2.1, 4.25, 20.88], [2.1, 1.38, 21.79], [-0.01, 1.42, 21.81], [-0.01, 3.34, 22.72], [2.11, 3.32, 22.75], [2.11, 0.47, 23.72], [-0.01, 0.56, 23.77], [2.11, 2.42, 24.49], [4.23, 2.42, 2.04], [6.35, 0.56, 2.76], [4.24, 0.47, 2.8], [4.24, 3.32, 3.78], [6.36, 3.34, 3.81], [6.36, 1.42, 4.72], [4.25, 1.38, 4.74], [4.25, 4.25, 5.65], [6.36, 4.26, 5.71], [4.25, 2.37, 6.62], [6.36, 2.37, 6.62], [6.37, 0.47, 7.54], [4.25, 0.49, 7.6], [4.26, 3.34, 8.5], [6.38, 3.3, 8.51], [6.4, 1.4, 9.44], [4.26, 1.41, 9.47], [4.27, 4.27, 10.44], [6.37, 4.2, 10.44], [4.24, 2.32, 11.2], [6.38, 2.39, 11.35], [6.36, 0.66, 12.28], [4.25, 0.56, 12.28], [6.31, 0.48, 14.27], [4.21, 0.62, 14.29], [4.18, 2.36, 15.18], [6.24, 2.36, 15.32], [4.18, 4.19, 16.08], [6.29, 4.28, 16.14], [6.32, 1.39, 17.1], [4.21, 1.38, 17.11], [4.2, 3.31, 18.02], [6.32, 3.33, 18.04], [6.32, 0.48, 18.95], [4.21, 0.47, 19.0], [6.33, 2.36, 19.92], [4.21, 2.37, 19.92], [4.22, 4.26, 20.82], [6.33, 4.25, 20.88], [6.34, 1.39, 21.79], [4.22, 1.42, 21.81], [4.22, 3.34, 22.72], [6.34, 3.32, 22.75], [6.34, 0.47, 23.73], [4.23, 0.56, 23.76], [6.34, 2.42, 24.49], [2.12, 7.15, 2.04], [4.24, 5.3, 2.76], [2.12, 5.2, 2.8], [2.12, 8.06, 3.78], [4.24, 8.07, 3.81], [4.24, 6.16, 4.72], [2.13, 6.12, 4.74], [2.13, 8.98, 5.65], [4.25, 8.99, 5.71], [2.13, 7.1, 6.62], [4.25, 7.1, 6.62], [4.25, 5.21, 7.54], [2.14, 5.22, 7.58], [2.14, 8.07, 8.5], [4.26, 8.04, 8.53], [4.26, 6.13, 9.43], [2.15, 6.15, 9.46], [2.14, 9.0, 10.44], [4.26, 8.91, 10.49], [2.13, 7.06, 11.2], [4.26, 7.09, 11.37], [4.23, 5.36, 12.24], [2.14, 5.29, 12.27], [4.2, 5.29, 14.26], [2.12, 5.36, 14.29], [2.08, 7.09, 15.16], [4.21, 7.06, 15.33], [2.08, 8.91, 16.04], [4.2, 9.0, 16.09], [4.2, 6.15, 17.07], [2.08, 6.13, 17.1], [2.09, 8.04, 18.0], [4.2, 8.07, 18.03], [4.21, 5.22, 18.95], [2.09, 5.21, 18.99], [4.21, 7.1, 19.91], [2.09, 7.1, 19.91], [2.1, 8.99, 20.82], [4.21, 8.98, 20.88], [4.22, 6.12, 21.79], [2.1, 6.16, 21.81], [2.11, 8.07, 22.72], [4.22, 8.06, 22.75], [4.22, 5.2, 23.73], [2.11, 5.3, 23.76], [4.23, 7.15, 24.49], [6.35, 7.15, 2.04], [8.47, 5.3, 2.77], [6.35, 5.2, 2.8], [6.36, 8.06, 3.78], [8.47, 8.07, 3.81], [8.48, 6.16, 4.71], [6.36, 6.12, 4.74], [6.36, 8.98, 5.66], [8.48, 8.99, 5.7], [6.37, 7.1, 6.62], [8.48, 7.1, 6.61], [8.49, 5.2, 7.53], [6.37, 5.22, 7.59], [6.37, 8.07, 8.51], [8.49, 8.04, 8.51], [8.49, 6.14, 9.41], [6.38, 6.15, 9.47], [6.37, 9.0, 10.47], [8.48, 8.95, 10.49], [6.4, 7.04, 11.23], [8.49, 7.1, 11.33], [8.56, 5.34, 12.21], [6.37, 5.22, 12.29], [8.44, 5.22, 14.24], [6.25, 5.34, 14.32], [6.32, 7.1, 15.2], [8.41, 7.04, 15.3], [6.33, 8.95, 16.04], [8.44, 9.0, 16.06], [8.43, 6.15, 17.06], [6.32, 6.14, 17.12], [6.32, 8.04, 18.02], [8.44, 8.07, 18.02], [8.44, 5.22, 18.94], [6.32, 5.2, 19.0], [8.44, 7.1, 19.91], [6.33, 7.1, 19.92], [6.33, 8.99, 20.83], [8.45, 8.98, 20.87], [8.45, 6.12, 21.79], [6.34, 6.16, 21.81], [6.34, 8.07, 22.72], [8.46, 8.06, 22.75], [8.46, 5.2, 23.72], [6.34, 5.3, 23.76], [8.46, 7.15, 24.49], [-1.06, 3.28, 13.27]]}, "notes_on_the_results": {"doubts": ["For Al as an interstitial, at the boundary: its route along [1-20] passes a form with an atom on another element's site, and such routes weren't sought systematically."]}, "run_times": ["search for forms and paths on the learned potential PET-MAD (209 atoms): 10,720 s on 16 vCPUs (AMD EPYC).", "r²SCAN relaxations of forms, paths and saddles in the DFT code, 7 runs (209 atoms): 13 to 183 s each on one H100.", "force constants on the learned potential PET-MAD, from which DFT's optimiser starts, 5 runs (209 atoms): 50 to 168 s each on 8 vCPUs (AMD EPYC, Intel Xeon).", "search for forms and paths on the learned potential PET-MAD, 10 runs (129 to 209 atoms): 3 to 885 s each on 8 vCPUs (AMD EPYC, Intel Xeon).", "r²SCAN single point, with a search for lower electronic states, in the DFT code, 9 runs (129 to 433 atoms): 51 to 138 s each on one H100.", "PBEsol stresses of the perfect crystal, for its lattice, in the DFT code (2 atoms): 5 s on 16 vCPUs (AMD EPYC).", "PBEsol single point, with a search for lower electronic states, in the DFT code, 3 runs (209 atoms): 32 to 44 s each on one H100.", "RPBE stresses of the perfect crystal, for its lattice, in the DFT code (2 atoms): 5 s on 16 vCPUs (AMD EPYC).", "RPBE single point, with a search for lower electronic states, in the DFT code, 3 runs (209 atoms): 34 to 38 s each on one H100.", "r²SCAN single point, with a search for lower electronic states, in the DFT code, 2 runs (128 to 208 atoms): 316 to 851 s each on 16 vCPUs (AMD EPYC).", "PBEsol single point, with a search for lower electronic states, in the DFT code, 2 runs (128 to 208 atoms): 151 to 520 s each on 16 vCPUs (AMD EPYC).", "RPBE single point, with a search for lower electronic states, in the DFT code, 2 runs (128 to 208 atoms): 141 to 496 s each on 16 vCPUs (AMD EPYC).", "r²SCAN relaxations of forms, paths and saddles in the DFT code, 3 runs (129 atoms): 552 to 1,136 s each on 8 vCPUs (AMD EPYC).", "r²SCAN single point, with a search for lower electronic states, in the DFT code, 2 runs (129 atoms): 35 to 41 s each on one H200.", "PBEsol single point, with a search for lower electronic states, in the DFT code, 2 runs (129 atoms): 25 to 30 s each on one H200.", "RPBE single point, with a search for lower electronic states, in the DFT code, 2 runs (129 atoms): 21 to 25 s each on one H200.", "r²SCAN relaxation (129 atoms): 180 s on 8 vCPUs (AMD EPYC).", "r²SCAN relaxation (433 atoms): 25 s on one H100."]}